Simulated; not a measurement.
{"material": "amorphous Si₅₉Sc₂₄Al₁₇ oxide", "family": "silicate, aluminate and oxynitride glasses", "design": {"Al": 17, "Mg": 0, "Sr": 0, "La": 0, "Y": 0, "Sc": 24, "Ta": 0, "Ti": 0, "nitrogen": 0}, "nominal_atomic_percent": {"Si": 21.11, "Sc": 8.59, "Al": 6.08, "O": 64.22}, "method": "One small cell of this glass, which a learned potential quenched from the melt. r²SCAN in the DFT code relaxed the atoms without spin, in a cell whose volume the potential had set, and HSE06 was run on the result. A gap lies between a cell's highest filled and lowest empty levels at Γ, so tail and defect states count. The formation energy is from the elements' crystals and O₂ and N₂ molecules, with no correction. The quench is many orders of magnitude faster than any real melt's, and the glass has no hydrogen or pores, so a deposited film may be denser or lighter. This composition may crystallise or unmix when it is really melted.", "check_against_measurements": "None of these values has been checked against measurements.", "atoms_in_the_cell": {"Al": 5, "O": 52, "Sc": 7, "Si": 17}, "shows_crystalline_order": false, "formation_energy_ev_per_atom": -3.109, "r2scan_gap_ev": 4.671, "hse06_gap_ev": 6.042, "relaxation": {"converged": true, "steps": 12, "energy_change_ev": -0.192, "largest_force_left_ev_per_angstrom": 0.051}, "structure_from_the_learned_potential": {"cubic_cell_side_angstrom": 10.401, "positions_angstrom": {"Al": [[5.07, 6.979, 1.953], [10.362, 6.221, 3.177], [5.45, 1.346, 2.993], [3.021, 0.687, 5.556], [3.847, 3.232, 9.985]], "O": [[9.831, 7.853, 2.992], [0.329, 1.776, 8.112], [9.902, 0.035, 2.91], [8.099, 9.427, 1.484], [2.911, 1.761, 9.994], [6.494, 5.954, 1.856], [8.007, 5.187, 7.664], [7.703, 3.927, 0.421], [9.971, 4.302, 5.869], [4.652, 2.462, 4.037], [9.197, 10.315, 5.97], [4.415, 0.797, 1.721], [5.717, 8.537, 5.71], [3.598, 1.729, 6.941], [2.125, 1.879, 4.545], [2.532, 3.742, 2.961], [1.794, 0.638, 1.641], [1.059, 5.525, 1.787], [3.0, 4.531, 0.443], [5.998, 9.684, 10.358], [7.198, 6.338, 9.81], [3.989, 10.118, 4.531], [10.368, 3.146, 1.587], [7.619, 1.341, 10.399], [1.923, 10.124, 6.475], [0.347, 4.479, 9.715], [8.482, 9.705, 9.272], [1.282, 5.122, 7.278], [4.883, 8.615, 8.259], [1.153, 5.863, 4.455], [5.431, 2.901, 0.03], [3.411, 3.994, 5.657], [0.532, 9.346, 8.455], [3.506, 3.95, 8.392], [7.272, 7.717, 7.539], [10.255, 7.106, 6.272], [7.488, 3.887, 5.347], [9.128, 5.043, 3.554], [9.347, 2.37, 4.167], [6.41, 0.1, 3.934], [9.487, 7.146, 8.922], [9.175, 5.739, 1.083], [1.603, 7.245, 9.552], [5.671, 3.624, 7.141], [3.346, 9.767, 10.096], [6.79, 2.196, 2.274], [5.3, 8.22, 3.128], [0.066, 8.777, 0.626], [8.19, 2.7, 7.59], [3.672, 6.085, 2.512], [6.714, 10.378, 7.301], [4.58, 7.497, 0.34]], "Sc": [[2.081, 5.465, 9.079], [8.51, 0.653, 7.811], [10.106, 3.599, 7.914], [8.45, 0.564, 4.238], [1.869, 0.592, 8.374], [0.25, 9.026, 6.451], [0.698, 1.777, 2.804]], "Si": [[3.22, 3.106, 4.292], [4.078, 3.303, 6.992], [0.553, 5.697, 5.93], [6.154, 8.882, 7.235], [6.837, 2.588, 0.716], [9.634, 9.078, 1.982], [3.138, 0.613, 0.797], [7.564, 5.52, 0.771], [8.016, 6.653, 8.464], [8.946, 3.886, 4.618], [10.314, 4.568, 0.883], [4.709, 8.824, 9.879], [2.663, 5.033, 1.971], [7.543, 10.097, 0.095], [0.255, 8.137, 9.538], [7.25, 3.871, 6.957], [5.328, 9.254, 4.319]]}}, "structure_relaxed_by_dft": {"cubic_cell_side_angstrom": 10.401, "positions_angstrom": {"Al": [[5.091, 6.905, 1.987], [10.39, 6.292, 3.166], [5.446, 1.222, 3.075], [3.036, 0.662, 5.524], [3.863, 3.23, 10.057]], "O": [[9.833, 7.911, 2.917], [0.704, 1.948, 8.027], [9.878, 0.11, 2.831], [8.082, 9.454, 1.397], [3.06, 1.681, 9.991], [6.537, 5.912, 1.905], [7.941, 5.268, 7.587], [7.738, 3.831, 0.584], [10.011, 4.429, 5.885], [4.673, 2.46, 3.994], [9.026, 0.022, 5.91], [4.546, 0.661, 1.708], [5.552, 8.387, 5.728], [3.658, 1.658, 6.938], [2.161, 1.872, 4.541], [2.501, 3.724, 2.99], [1.905, 0.691, 1.693], [1.075, 5.559, 1.795], [2.941, 4.518, 0.458], [6.004, 9.453, 10.239], [7.186, 6.213, 9.838], [4.025, 10.14, 4.472], [0.05, 3.163, 1.511], [7.322, 1.318, 10.376], [1.904, 10.126, 6.422], [0.391, 4.539, 9.673], [8.432, 9.868, 9.157], [1.368, 5.249, 7.259], [4.652, 8.451, 8.264], [1.176, 5.99, 4.454], [5.344, 3.055, 0.447], [3.466, 3.942, 5.687], [0.566, 9.401, 8.432], [3.597, 3.902, 8.42], [7.13, 7.76, 7.664], [10.298, 7.247, 6.268], [7.554, 3.867, 5.326], [9.165, 5.107, 3.546], [9.458, 2.461, 4.15], [6.446, 0.007, 4.03], [9.397, 7.248, 8.915], [9.194, 5.725, 1.042], [1.531, 7.24, 9.539], [5.75, 3.506, 7.133], [3.325, 9.662, 10.177], [6.912, 2.009, 2.436], [5.317, 8.211, 3.093], [0.054, 8.87, 0.555], [8.301, 2.756, 7.593], [3.707, 6.007, 2.578], [6.353, 10.316, 7.309], [4.535, 7.349, 0.362]], "Sc": [[2.14, 5.522, 9.075], [8.095, 0.662, 7.655], [10.257, 3.613, 7.874], [8.401, 0.729, 4.079], [2.011, 0.587, 8.329], [0.159, 9.167, 6.452], [0.775, 1.837, 2.774]], "Si": [[3.254, 3.09, 4.299], [4.134, 3.238, 7.013], [0.594, 5.832, 5.941], [5.919, 8.765, 7.259], [6.796, 2.549, 0.9], [9.613, 9.138, 1.91], [3.233, 0.557, 0.818], [7.577, 5.443, 0.816], [7.943, 6.661, 8.492], [9.022, 3.96, 4.619], [10.37, 4.601, 0.85], [4.632, 8.674, 9.896], [2.659, 5.017, 1.995], [7.467, 10.086, 0.018], [0.224, 8.188, 9.489], [7.312, 3.891, 6.935], [5.323, 9.179, 4.334]]}}, "run_times": ["a learned potential's quench at 7 K/ps in LAMMPS, 4 melts to a run, 4 runs (397 to 402 atoms): 3,266 to 3,349 s each on 4 vCPUs (Intel Xeon).", "a learned potential's quench of 6 small cells in LAMMPS (81 atoms): 194 s on 4 vCPUs (Intel Xeon).", "r²SCAN relaxation, 6 runs (81 atoms): 32 to 73 s each on 16 vCPUs (AMD EPYC, Intel Xeon).", "r²SCAN single point, 6 runs (81 atoms): 5 to 10 s each on 16 vCPUs (AMD EPYC).", "HSE06 single point, 6 runs (81 atoms): 13 to 34 s each on 16 vCPUs (AMD EPYC, Intel Xeon)."]}